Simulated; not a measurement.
{"material": "Im-3m Mo(100) on I4/mcm Ba₃SiO₅(001)", "family": "metals on semiconductors and insulators", "design": {"substrate": "Ba3SiO5", "film": "Mo", "fit": 1}, "method": "One abrupt interface between two stoichiometric slabs in vacuum, at 0 K, with the film strained to the substrate. Indices are on the axes of each space group's standard setting. Each crystal was relaxed beforehand in r²SCAN+rVV10 in VASP. The learned potential PET-MAD ranked its faces and endings, and with D3 chose the arrangement, and but for magnetic metals and some other magnets set the film's thinning and inner displacements and each slab's far face, which DFT holds as they are. r²SCAN+rVV10 in our DFT code (PAW, 480 eV, dipole correction) relaxed up to 6 Å on each side of the interface, and the same atoms of each slab alone, for up to three pairs of endings. The values are those of the pair with the highest work of separation less the cost of its two cuts, which is the potential's less what the bare slabs gain in DFT. Band edges are those of the unstrained bulk crystals in HSE06, plus any spin–orbit shift from r²SCAN in VASP, lined up by the atoms' potentials in each slab's middle, and followed to the interface along any field there.", "check_against_measurements": {"summary": "The barriers were compared with published measurements on 249 pairs, whatever face was measured and with a pair's two barriers related by its measured gap, and were 0.45 eV off for electrons and 0.53 for holes (root mean square), with the largest misses on wide gaps. Their differences between two substrates under one metal beat predicting none, though for electrons only narrowly without the gaps of over 5 eV, but those between two metals on one substrate didn't: they were 0.44 eV off against 0.38, though 70% of those measured at 0.2 eV or more had the right sign. The works were compared with those of 62 pairs, mostly from liquid drops on ceramics or glass and then raised by 28% (the median by which the solid metals' calculated surface energies exceed their liquids' measured surface tensions), and were 0.76 J/m² too high on average, most of all on nitrides, SiC and diamond, and their differences were worse than predicting none (1.04 against 0.54 J/m²). The dipole is unchecked. Where two metals' barriers were calculated to differ by 0.65 eV or more, the measured difference was typically a third of that, so a ranking of metals is the calculation's, and may not hold in real contacts. The 25 electron barriers that were calculated at 0.6 eV or less, with 1.5 eV or more for holes, were 0.5 eV too low on average. About a fifth of the library was added after this comparison: most of its magnets, ordered alloys and semimetals, every crystal of over 24 atoms, and those with Pr, Nd or a noble gas. Eleven electron barriers with those metals, seven of them Cr's, were then 0.77 eV off, or 0.43 without Cr on BN, which was 2.2 eV too low. Three more were stopped unfinished.", "properties": {"electron barrier": {"bar": "missed, with an error in a change of substrate of 0.63 eV, against a bar of 0.40 and 1.31 for predicting no change", "least_change_taken_as_resolved": "0.65 eV"}, "hole barrier": {"bar": "missed, with an error in a change of substrate of 0.80 eV, against a bar of 0.40 and 1.71 for predicting no change", "least_change_taken_as_resolved": "0.8 eV"}}, "failed": {"a barrier's change between two metals on one substrate": "an error of 0.44 eV, against a bar of 0.40 and 0.38 for predicting no change", "work of separation": "an error in a change of 1.04 J/m², against a bar of 0.45 and 0.54 for predicting no change"}}, "known_limit": "Against measurements of liquid metals on crystals with a gap, this method's works of separation did worse than predicting no change. They are those of ideal, clean faces, and can be many times the measured ones, above all on diamond, SiC and nitrides. Our DFT code often warns that a k-mesh, which is shifted off Γ, lacks the crystal's symmetry. For 107 bulk crystals with that warning, the HSE06 gaps were within 0.1 eV of VASP's. Its effect on the slabs is untested.", "warnings": ["Nothing tests how far the two crystals would react in time, or whether this interface could be grown. Other faces, endings or oxygen contents can give very different values."], "caution": "Some of these results are doubtful; see the notes after them.", "substrate": {"formula": "Ba3SiO5", "space_group": "I4/mcm", "lattice_lengths_A": [7.252, 7.252, 11.241], "face": "(001)", "cells_in_the_ending": 1, "outer_planes_before_relaxing": "Ba₂O, O₄ at 1.8 Å, Ba₂Si₂ at 2.8 Å (the cut goes through a plane of Ba₄O₂, and leaves it partly filled, with Ba₂O)", "on_the_relaxed_bare_face": "each element's outermost atom lies at a depth of 0.0 Å for O, 0.1 Å for Ba and 2.6 Å for Si", "hse06_gap_eV": 4.94, "r2scan_rvv10_gap_without_spin_orbit_coupling_eV": 3.93, "spin_orbit_coupling_included": true, "bare_ionisation_energy_eV": 2.91, "bare_electron_affinity_eV": -2.03}, "film": {"formula": "Mo", "space_group": "Im-3m", "lattice_lengths_A": [3.149, 3.149, 3.149], "face": "(100)", "cells_in_the_ending": 1, "outer_planes_before_relaxing": "Mo, Mo at 1.6 Å", "note": "The lattice lengths are the unstrained crystal's, and the bare levels the strained film's.", "bare_work_function_eV": 3.88}, "fit": "5 cells of Mo(100) on 1 of Ba₃SiO₅(001), with [012] along [100], in 52.6 Å² and 112 atoms; the film is strained by +3.0% and +3.0% in the plane and −1.8% along its normal", "values": {"electron_barrier_eV": 2.47, "hole_barrier_eV": 2.47, "work_of_separation_J_per_m2": 1.41, "shortest_distance_across_A": 2.06, "interface_dipole_eV": 3.44}, "standard_errors": {"electron_barrier_eV": 0.06, "hole_barrier_eV": 0.06, "interface_dipole_eV": 0.06}, "definitions": {"electron_barrier_eV": "The substrate's conduction edge less the Fermi level.", "hole_barrier_eV": "The Fermi level less the substrate's valence edge.", "work_of_separation_J_per_m2": "The energy to part the interface into two relaxed slabs, with the film still strained.", "shortest_distance_across_A": "The shortest distance between an atom of the substrate and one of the film.", "interface_dipole_eV": "How far joining raises the film's levels against the substrate's, from where a common vacuum level puts them.", "standard_errors": "Rough allowances for tied endings, a field in a slab, charge in r²SCAN's bands or a semimetal's gap on the k-mesh. They aren't statistical, and leave out the method's own error."}, "search": ["the learned potential PET-MAD, with D3's dispersion, relaxed 32 placings, and has a work of separation of 1.30 J/m² for this one", "Ba₃SiO₅ ends, before relaxing and in one cell of its face, in Ba₂O, O₄ at 1.8 Å, Ba₂Si₂ at 2.8 Å (the cut goes through a plane of Ba₄O₂, and leaves it partly filled, with Ba₂O)"], "other_endings": [], "bonding": "shortest distance across 2.06 Å (Mo–O, the film's atom first); contacts within 1.17 times their covalent radii and 0.7 Å of both atoms' shortest: Mo–O 3.8 per nm² at 2.06 Å, Mo–Ba 7.6 per nm² at 3.48–3.54 Å", "structure": {"cell_A": [[7.252, 0.0, 0.0], [0.0, 7.252, 0.0], [0.0, 0.0, 50.4]], "symbols": "Ba Ba O O O O O Ba Ba Si Si O O O O Ba Ba Ba Ba O O O O O O Ba Ba Si Si O O O O Ba Ba Ba Ba O O O O O O Ba Ba Si Si O O O O Ba Ba Ba Ba O O O O O O Ba Ba Si Si O O O O Ba Ba O Mo Mo Mo Mo Mo Mo Mo Mo Mo Mo Mo Mo Mo Mo Mo Mo Mo Mo Mo Mo Mo Mo Mo Mo Mo Mo Mo Mo Mo Mo Mo Mo Mo Mo Mo Mo Mo Mo Mo Mo", "substrate_atoms": 72, "positions_from_the_learned_potential_A": [[6.09, 1.93, 7.54], [1.16, 5.32, 7.54], [7.24, 7.24, 7.48], [4.51, 1.06, 9.25], [6.27, 4.45, 9.14], [2.74, 6.19, 9.23], [0.99, 2.77, 9.15], [0.0, 0.0, 10.26], [3.63, 3.63, 10.21], [0.0, 3.62, 10.14], [3.63, 7.25, 10.12], [6.38, 2.66, 11.15], [4.6, 6.38, 11.14], [0.88, 4.6, 11.14], [2.65, 0.86, 11.15], [2.31, 5.93, 12.95], [4.94, 1.32, 12.95], [1.32, 2.31, 12.95], [5.93, 4.94, 12.95], [3.63, 3.63, 12.95], [0.0, 0.0, 12.95], [0.93, 4.55, 14.78], [2.7, 0.93, 14.78], [6.32, 2.7, 14.78], [4.55, 6.32, 14.78], [3.63, 3.63, 15.76], [0.0, 0.0, 15.76], [3.63, 0.0, 15.76], [0.0, 3.63, 15.76], [2.7, 6.32, 16.75], [0.93, 2.7, 16.75], [4.55, 0.93, 16.75], [6.32, 4.55, 16.75], [5.93, 2.31, 18.57], [1.32, 4.94, 18.57], [4.94, 5.93, 18.57], [2.31, 1.32, 18.57], [0.0, 0.0, 18.57], [3.63, 3.63, 18.57], [4.55, 0.93, 20.4], [6.32, 4.55, 20.4], [2.7, 6.32, 20.4], [0.93, 2.7, 20.4], [0.0, 0.0, 21.38], [3.63, 3.63, 21.38], [0.0, 3.63, 21.38], [3.63, 0.0, 21.38], [6.32, 2.7, 22.37], [4.55, 6.32, 22.37], [0.93, 4.55, 22.37], [2.7, 0.93, 22.37], [2.31, 5.95, 24.19], [4.94, 1.3, 24.18], [1.29, 2.32, 24.2], [5.96, 4.94, 24.2], [3.63, 3.62, 24.27], [7.25, 0.0, 24.29], [0.94, 4.55, 26.0], [2.71, 0.93, 26.01], [6.34, 2.7, 25.99], [4.52, 6.3, 26.01], [3.63, 3.62, 26.81], [7.24, 0.02, 26.93], [3.62, 0.0, 27.01], [0.01, 3.63, 27.02], [2.71, 6.36, 28.04], [0.99, 2.65, 27.89], [4.57, 0.92, 27.99], [6.26, 4.6, 27.88], [4.82, 5.65, 29.64], [2.46, 1.6, 29.63], [3.64, 3.63, 30.89], [0.01, 3.63, 42.92], [0.73, 1.46, 41.64], [0.01, 3.63, 40.01], [0.73, 1.46, 38.51], [0.01, 3.63, 36.93], [0.71, 1.47, 35.45], [0.01, 3.64, 33.78], [0.67, 1.47, 32.57], [1.46, 6.53, 42.92], [2.18, 4.36, 41.64], [1.46, 6.53, 40.01], [2.18, 4.36, 38.51], [1.46, 6.53, 36.93], [2.17, 4.36, 35.41], [1.47, 6.52, 33.8], [2.37, 4.29, 32.37], [4.36, 5.08, 42.92], [5.08, 2.91, 41.64], [4.36, 5.08, 40.01], [5.08, 2.91, 38.51], [4.36, 5.09, 36.93], [5.09, 2.91, 35.41], [4.37, 5.08, 33.82], [4.9, 2.98, 32.37], [5.81, 0.73, 42.92], [6.53, 5.81, 41.64], [5.81, 0.73, 40.01], [6.53, 5.81, 38.51], [5.81, 0.74, 36.93], [6.56, 5.81, 35.45], [5.8, 0.75, 33.81], [6.61, 5.8, 32.57], [2.91, 2.18, 42.92], [3.63, 0.01, 41.64], [2.91, 2.18, 40.01], [3.63, 0.01, 38.51], [2.9, 2.18, 36.93], [3.63, 0.01, 35.46], [2.89, 2.19, 33.82], [3.64, 0.01, 32.6]], "relaxed_positions_A": [[6.09, 1.93, 7.54], [1.16, 5.32, 7.54], [7.24, 7.24, 7.48], [4.51, 1.06, 9.25], [6.27, 4.45, 9.14], [2.74, 6.19, 9.23], [0.99, 2.77, 9.15], [0.0, 0.0, 10.26], [3.63, 3.63, 10.21], [0.0, 3.62, 10.14], [3.63, 7.25, 10.12], [6.38, 2.66, 11.15], [4.6, 6.38, 11.14], [0.88, 4.6, 11.14], [2.65, 0.86, 11.15], [2.31, 5.93, 12.95], [4.94, 1.32, 12.95], [1.32, 2.31, 12.95], [5.93, 4.94, 12.95], [3.63, 3.63, 12.95], [0.0, 0.0, 12.95], [0.93, 4.55, 14.78], [2.7, 0.93, 14.78], [6.32, 2.7, 14.78], [4.55, 6.32, 14.78], [3.63, 3.63, 15.76], [0.0, 0.0, 15.76], [3.63, 0.0, 15.76], [0.0, 3.63, 15.76], [2.7, 6.32, 16.75], [0.93, 2.7, 16.75], [4.55, 0.93, 16.75], [6.32, 4.55, 16.75], [5.93, 2.31, 18.57], [1.32, 4.94, 18.57], [4.94, 5.93, 18.57], [2.31, 1.32, 18.57], [0.0, 0.0, 18.57], [3.63, 3.63, 18.57], [4.55, 0.93, 20.4], [6.32, 4.55, 20.4], [2.7, 6.32, 20.4], [0.93, 2.7, 20.4], [0.0, 0.0, 21.38], [3.63, 3.63, 21.38], [0.0, 3.63, 21.38], [3.63, 0.0, 21.38], [6.32, 2.7, 22.37], [4.55, 6.32, 22.37], [0.93, 4.55, 22.37], [2.7, 0.93, 22.37], [2.31, 5.95, 24.2], [4.94, 1.3, 24.2], [1.29, 2.32, 24.22], [5.96, 4.93, 24.22], [3.63, 3.63, 24.27], [7.25, 0.0, 24.27], [0.92, 4.56, 25.99], [2.68, 0.89, 25.99], [6.34, 2.7, 25.99], [4.57, 6.36, 26.0], [3.63, 3.63, 26.84], [7.25, 0.0, 26.94], [3.62, 0.0, 27.0], [0.0, 3.63, 27.02], [2.74, 6.3, 28.0], [1.0, 2.65, 27.87], [4.5, 0.97, 27.99], [6.25, 4.6, 27.87], [4.84, 5.67, 29.65], [2.42, 1.59, 29.65], [3.63, 3.63, 30.86], [0.01, 3.63, 42.9], [0.73, 1.45, 41.62], [0.01, 3.63, 39.99], [0.73, 1.46, 38.49], [0.01, 3.63, 36.9], [0.7, 1.48, 35.42], [0.01, 3.63, 33.77], [0.39, 1.4, 32.47], [1.46, 6.53, 42.9], [2.18, 4.35, 41.62], [1.46, 6.53, 39.99], [2.18, 4.36, 38.49], [1.46, 6.52, 36.9], [2.2, 4.35, 35.39], [1.49, 6.58, 33.83], [2.4, 4.34, 32.35], [4.36, 5.08, 42.9], [5.08, 2.9, 41.62], [4.36, 5.08, 39.99], [5.08, 2.91, 38.49], [4.38, 5.07, 36.89], [5.07, 2.91, 35.39], [4.38, 5.11, 33.8], [4.86, 2.92, 32.35], [5.81, 0.73, 42.9], [6.53, 5.81, 41.62], [5.81, 0.73, 39.99], [6.53, 5.81, 38.49], [5.8, 0.74, 36.9], [6.57, 5.78, 35.42], [5.78, 0.69, 33.83], [6.87, 5.86, 32.47], [2.91, 2.18, 42.9], [3.63, 0.0, 41.62], [2.91, 2.18, 39.99], [3.63, 0.01, 38.49], [2.89, 2.19, 36.89], [3.63, 0.0, 35.47], [2.88, 2.15, 33.8], [3.64, 0.01, 32.57]], "largest_force_eV_per_A": 0.015}, "notes_on_the_results": {"warnings": ["The slab of Ba₃SiO₅ carries a field, by which its levels are put 0.42 eV lower at the interface than in its middle. The values are less sure for that.", "Alone, the slab of Ba₃SiO₅ has states deep in its gap, as a face that isn't fully reconstructed does. Its bare levels, the dipole and the work may therefore be far from a real surface's, and so may the line-up where the crystals hardly bond."]}, "run_times": ["structure search with the learned potential PET-MAD and D3 (112 atoms): 269 s on 16 vCPUs (AMD EPYC).", "r²SCAN+rVV10 potentials and edges of a bulk crystal in our DFT code (18 atoms): 9 s on 16 vCPUs (AMD EPYC).", "HSE06 band edges of a bulk crystal in our DFT code (18 atoms): 22 s on 16 vCPUs (Intel Xeon).", "r²SCAN+rVV10 relaxation of a slab in our DFT code (112 atoms): 1,082 s on 16 vCPUs (AMD EPYC).", "r²SCAN+rVV10 single point of a slab in our DFT code (112 atoms): 947 s on 60 vCPUs (AMD EPYC).", "r²SCAN+rVV10 relaxation of a slab in our DFT code, 2 runs (40 to 72 atoms): 24 to 91 s each on 16 vCPUs (AMD EPYC, Intel Xeon).", "r²SCAN+rVV10 single point of a slab in our DFT code, 2 runs (40 to 72 atoms): 60 to 115 s each on 16 vCPUs (AMD EPYC)."]}